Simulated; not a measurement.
{"formula": "Y5Ir2Ge", "space_group": "I4/mcm", "property": "orbital make-up of the electronic states", "method": {"name": "r²SCAN, with Löwdin's projections of the states", "program": "our DFT code", "known_error": "In our tests on 61 crystals, our DFT code and VASP agreed within 0.05 eV on a centre and 1 point on a share nine times in ten, but another choice of orbitals often changes a share by 10 to 60% of itself, and typically moves a centre by 0.1 eV, or by 0.3 for an early metal's d and 0.7 for a metal's p."}, "notes": ["Our DFT code projects the states on free atoms' orbitals, made orthogonal by Löwdin's method, and our own script averages over energy, so counts and shares are approximate.", "A shell's centre is the mean energy of the middle 80% of its filled states, over all its element's atoms, and its marks are the means around their 10% and 90% points. Its count includes its share of the bonds, so a formally empty shell has one too.", "Energies are from the Fermi level, and states are counted down to −12 eV, or −17 for Y 4d, Ge 4s and Ge 4p. A shell may have gaps between its marks, so its centre is a mean and needn't be a level. Weight in a distant band can pull a mark far out, and the centre too.", "Densities of states are of both spins, and are converged to about 5%, except beside narrow peaks and in dips. Those at the Fermi level are averaged over about 0.1 eV, so beside a steep edge they take in its tail.", "The rest of the states lies in shells that aren't named, such as most elements' outer s, or in no orbital, as between the atoms. Most metals' empty p shells aren't projected on, so their neighbours' counts and shares take in part of that weight.", "The d shell of Y is wide enough to take in part of the neighbours' states, so its weight in the filled states and at the Fermi level can be too high.", "These states are calculated without spin–orbit coupling, which would split Ir 5d."], "values": {"filled_shells": {"Y 4d": {"electrons_per_atom": 2.0, "centre_eV": -2.16, "lower_mark_eV": -4.3, "upper_mark_eV": -0.2}, "Ir 5d": {"electrons_per_atom": 8.1, "centre_eV": -2.71, "lower_mark_eV": -3.6, "upper_mark_eV": -1.6}, "Ge 4s": {"electrons_per_atom": 1.4, "centre_eV": -8.33, "lower_mark_eV": -8.5, "upper_mark_eV": -6.6}, "Ge 4p": {"electrons_per_atom": 3.3, "centre_eV": -2.07, "lower_mark_eV": -3.5, "upper_mark_eV": -0.7}}, "states_at_the_fermi_level_per_eV_per_atom": 0.9, "mean_states_per_eV_per_atom_in_ranges_from_the_fermi_level": {"−1.5 to 0 eV": 0.49, "−0.3 to 0 eV": 0.86, "0 to 0.3 eV": 0.87, "0 to 1.5 eV": 0.93}, "shares_at_the_fermi_level_percent": {"Y 4d": 68, "Ir 5d": 10, "Ge 4p": 6, "the rest": 16}, "states_at_the_fermi_level_per_eV_per_atom_of_its_element": {"Y 4d": 0.98, "Ir 5d": 0.36, "Ge 4s": 0.011, "Ge 4p": 0.43}}, "structure": {"cell": {"a": 7.651, "c": 13.213}, "sites": [["Y", "4c", 0, 0, 0], ["Y", "16l", 0.1621, 0.6621, 0.1398], ["Ir", "8h", 0.3639, 0.8639, 0], ["Ge", "4a", 0, 0, 0.25]], "relaxed_in": "r²SCAN", "starting_structure": "a guess, made by putting other elements into a known structure and scaling its cell"}, "ground_state": {"method": "r²SCAN", "program": "our DFT code", "energy_above_hull_meV_per_atom": 56, "magnetic_order": "none"}, "notes_on_the_results": {"notes": ["Within 1.5 eV of the Fermi level the density of states, per eV and atom and averaged over about 0.1 eV, is highest (1.44) at +1.15 eV. Within 1.5 eV of the Fermi level it is lowest (0.13) at −1.15 eV."]}, "run_times": {"this_property": ["Our DFT code, r²SCAN single point with density of states (16 atoms, 6×6×6 k-mesh, 10×10×10 k-mesh for the density of states): 54 s on 16 vCPUs (Intel Xeon)."]}}